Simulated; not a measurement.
{"series": "Selective deposition: Y(MeCp)₃ [tris(methylcyclopentadienyl)yttrium] on a layer of each inhibitor on bare W(110)", "what_changes": "the inhibitor", "about": "These values are gathered from the members' own records, and the series may have further members that aren't given here. A pair of members is compared in the methods that have both. The methods disagree on it if two put it in opposite orders, each by more than any stated margin, and it's otherwise too close to tell if one is within that margin. Signs are counted likewise. A percentage is null where the mean size is within the margin. Agreement between methods doesn't show that they're right.", "quantities": [{"quantity": "the whole precursor's adsorption energy on the full layer, in eV", "methods_and_checks": ["Plane-wave PAW DFT on slabs in the DFT code. Learned potentials proposed the structures, r²SCAN+rVV10 converged them, and any other method is a single point on those. Energies have no zero-point terms. Each member has the fastest of its searched reactions, by transition-state theory at 250 °C and 10 Pa, so the sort can change along the series. A product can fall back until its by-product leaves, or until a further step uses it up, which is assumed to take a second. An H atom that splits off an arriving molecule on a metal is assumed not to return. The layer is one packing in a small periodic cell, on an ideal slab, and a missing molecule repeats in every cell. A real layer has a range of gaps, and boundaries and dirt, and can spread aside to make room. A co-reactant can also change it, as by hydrolysing a silane's remaining ligands. So these numbers don't say whether a real film grows. No barrier in a layer has been checked against a measurement. Forty cases on layers were searched again, from another seed and with twice the effort. In r²SCAN+rVV10, 76 bound states moved by 0.06 eV on average (5% of the binding), and three were lower by 0.2 to 0.9 eV. 126 reactions' tops moved by 0.15 eV (13% of their mean distance from the gas's level): 12 were lower by 0.2 to 1.3 eV, and 14 higher by 0.2 to 1.0. So the fastest rate at 250 °C moved over a hundredfold on 17 of 75 faces. Both searches share their potentials and their rules for sites, and can miss the same path. These are calculated steps on ideal slabs, and no forecast of whether or where a film grows, even where the methods agree. A rule that we built on such steps called 22 of 50 published cases of selective deposition rightly (44%), where always saying “no selectivity” gets 25."], "members": [{"member": "SiMe₃(NMe₂) [(dimethylamino)trimethylsilane]", "r²SCAN+rVV10": -0.77, "rev-vdW-DF2": -0.67, "optB88-vdW": -0.99}, {"member": "aniline", "r²SCAN+rVV10": -1.09, "rev-vdW-DF2": -0.89, "optB88-vdW": -1.23}]}, {"quantity": "the energy of the fastest reaction's top on the full layer, from the reactants, in eV", "methods_and_checks": ["Plane-wave PAW DFT on slabs in the DFT code. Learned potentials proposed the structures, r²SCAN+rVV10 converged them, and any other method is a single point on those. Energies have no zero-point terms. Each member has the fastest of its searched reactions, by transition-state theory at 250 °C and 10 Pa, so the sort can change along the series. A product can fall back until its by-product leaves, or until a further step uses it up, which is assumed to take a second. An H atom that splits off an arriving molecule on a metal is assumed not to return. The layer is one packing in a small periodic cell, on an ideal slab, and a missing molecule repeats in every cell. A real layer has a range of gaps, and boundaries and dirt, and can spread aside to make room. A co-reactant can also change it, as by hydrolysing a silane's remaining ligands. So these numbers don't say whether a real film grows. No barrier in a layer has been checked against a measurement. Forty cases on layers were searched again, from another seed and with twice the effort. In r²SCAN+rVV10, 76 bound states moved by 0.06 eV on average (5% of the binding), and three were lower by 0.2 to 0.9 eV. 126 reactions' tops moved by 0.15 eV (13% of their mean distance from the gas's level): 12 were lower by 0.2 to 1.3 eV, and 14 higher by 0.2 to 1.0. So the fastest rate at 250 °C moved over a hundredfold on 17 of 75 faces. Both searches share their potentials and their rules for sites, and can miss the same path. These are calculated steps on ideal slabs, and no forecast of whether or where a film grows, even where the methods agree. A rule that we built on such steps called 22 of 50 published cases of selective deposition rightly (44%), where always saying “no selectivity” gets 25."], "members": [{"member": "SiMe₃(NMe₂) [(dimethylamino)trimethylsilane]", "note": "Y(MeCp)₃ → C₁₈H₂₀Y* + H*, by C–H scission. Somewhere on its path inhibitors have moved across the face, with no barrier calculated for that.", "r²SCAN+rVV10": 0.49, "rev-vdW-DF2": 0.7, "optB88-vdW": 0.41}, {"member": "aniline", "note": "Y(MeCp)₃ → C₁₈H₂₀Y* + H*, by C–H scission. Somewhere on its path inhibitors have moved across the face, with no barrier calculated for that.", "r²SCAN+rVV10": 0.15, "rev-vdW-DF2": 0.33, "optB88-vdW": 0.03}]}, {"quantity": "the whole precursor's adsorption energy on the layer with one molecule missing, in eV", "methods_and_checks": ["Plane-wave PAW DFT on slabs in the DFT code. Learned potentials proposed the structures, r²SCAN+rVV10 converged them, and any other method is a single point on those. Energies have no zero-point terms. Each member has the fastest of its searched reactions, by transition-state theory at 250 °C and 10 Pa, so the sort can change along the series. A product can fall back until its by-product leaves, or until a further step uses it up, which is assumed to take a second. An H atom that splits off an arriving molecule on a metal is assumed not to return. The layer is one packing in a small periodic cell, on an ideal slab, and a missing molecule repeats in every cell. A real layer has a range of gaps, and boundaries and dirt, and can spread aside to make room. A co-reactant can also change it, as by hydrolysing a silane's remaining ligands. So these numbers don't say whether a real film grows. No barrier in a layer has been checked against a measurement. Forty cases on layers were searched again, from another seed and with twice the effort. In r²SCAN+rVV10, 76 bound states moved by 0.06 eV on average (5% of the binding), and three were lower by 0.2 to 0.9 eV. 126 reactions' tops moved by 0.15 eV (13% of their mean distance from the gas's level): 12 were lower by 0.2 to 1.3 eV, and 14 higher by 0.2 to 1.0. So the fastest rate at 250 °C moved over a hundredfold on 17 of 75 faces. Both searches share their potentials and their rules for sites, and can miss the same path. These are calculated steps on ideal slabs, and no forecast of whether or where a film grows, even where the methods agree. A rule that we built on such steps called 22 of 50 published cases of selective deposition rightly (44%), where always saying “no selectivity” gets 25."], "members": [{"member": "SiMe₃(NMe₂) [(dimethylamino)trimethylsilane]", "r²SCAN+rVV10": -2.61, "rev-vdW-DF2": -2.22, "optB88-vdW": -2.29}, {"member": "aniline", "r²SCAN+rVV10": -1.62, "rev-vdW-DF2": -1.32, "optB88-vdW": -1.4}]}, {"quantity": "the energy of the fastest reaction's top on the layer with one molecule missing, from the reactants, in eV", "methods_and_checks": ["Plane-wave PAW DFT on slabs in the DFT code. Learned potentials proposed the structures, r²SCAN+rVV10 converged them, and any other method is a single point on those. Energies have no zero-point terms. Each member has the fastest of its searched reactions, by transition-state theory at 250 °C and 10 Pa, so the sort can change along the series. A product can fall back until its by-product leaves, or until a further step uses it up, which is assumed to take a second. An H atom that splits off an arriving molecule on a metal is assumed not to return. The layer is one packing in a small periodic cell, on an ideal slab, and a missing molecule repeats in every cell. A real layer has a range of gaps, and boundaries and dirt, and can spread aside to make room. A co-reactant can also change it, as by hydrolysing a silane's remaining ligands. So these numbers don't say whether a real film grows. No barrier in a layer has been checked against a measurement. Forty cases on layers were searched again, from another seed and with twice the effort. In r²SCAN+rVV10, 76 bound states moved by 0.06 eV on average (5% of the binding), and three were lower by 0.2 to 0.9 eV. 126 reactions' tops moved by 0.15 eV (13% of their mean distance from the gas's level): 12 were lower by 0.2 to 1.3 eV, and 14 higher by 0.2 to 1.0. So the fastest rate at 250 °C moved over a hundredfold on 17 of 75 faces. Both searches share their potentials and their rules for sites, and can miss the same path. These are calculated steps on ideal slabs, and no forecast of whether or where a film grows, even where the methods agree. A rule that we built on such steps called 22 of 50 published cases of selective deposition rightly (44%), where always saying “no selectivity” gets 25."], "members": [{"member": "SiMe₃(NMe₂) [(dimethylamino)trimethylsilane]", "note": "Y(MeCp)₃ → C₁₈H₂₀Y* + H*, by C–H scission.", "r²SCAN+rVV10": -1.48, "rev-vdW-DF2": -1.11, "optB88-vdW": -1.12}, {"member": "aniline", "note": "Y(MeCp)₃ → C₁₈H₂₀Y* + H*, by C–H scission.", "r²SCAN+rVV10": -1.0, "rev-vdW-DF2": -0.74, "optB88-vdW": -0.91}]}]}